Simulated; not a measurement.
{"formula": "La3(TeO6)(BO3)", "space_group": "P6_3", "property": "effective masses", "method": {"name": "r²SCAN without spin–orbit coupling or phonons, as the bare bands' conductivity masses, averaged over each edge's carriers at 300 K", "program": "The DFT code and BoltzTraP2 26.3.1", "known_error": "We have no test on bands as narrow as its holes', whose masses depend strongly on the functional, and whose real carriers often hop as small polarons, while in our tests the electrons' masses of 12 semiconductors were 8% off HSE06's."}, "notes": ["A carrier's mass is the harmonic mean over directions.", "The distance to the next band is the least at one k-point, among the states within 0.1 eV of the edge.", "A density-of-states mass gives the effective density of states at 300 K, and can lie under the conductivity mass where a band isn't parabolic.", "Coordinates of k are in the reciprocal axes of the conventional cell.", "The remaining notes are on the crystal's structure and ground state.", "The gap in r²SCAN is typically 20 to 30% too narrow, by our tests."], "values": {"electron_mass_mₑ": 1.5, "electron_masses_by_direction_mₑ": {"in the ab plane": 1.4, "along c": 1.6}, "electron_density_of_states_mass_mₑ": 1.3, "effective_density_of_conduction_states_at_300_K_per_cm3": 3.7e+19, "conduction_bottom_at": "Γ", "distance_to_the_next_conduction_band_eV": 0.09, "hole_mass_mₑ": 17, "hole_masses_by_direction_mₑ": {"in the ab plane": 28, "along c": 9.9}, "hole_density_of_states_mass_mₑ": 15, "effective_density_of_valence_states_at_300_K_per_cm3": 1.5e+21, "valence_top_at": "near k = (0, 0, 0.25)", "distance_to_the_next_valence_band_eV": 0.0}, "structure": {"cell": {"a": 8.929, "c": 5.685}, "sites": [["La", "6c", 0.0729, 0.3523, 0], ["B", "2a", 0, 0, 0.334], ["Te", "2b", "1/3", "2/3", 0.4588], ["O", "6c", 0.0393, 0.1697, 0.3414], ["O", "6c", 0.1365, 0.605, 0.25], ["O", "6c", 0.2236, 0.7579, 0.6541]], "relaxed_in": "r²SCAN", "starting_structure": "a guess, made by putting other elements into another crystal's structure, and relaxing or resizing it with learned potentials"}, "ground_state": {"method": "r²SCAN", "program": "dft", "energy_above_hull_meV_per_atom": 0, "magnetic_order": "none"}, "run_times": {"this_property": ["r²SCAN single point with band energies, 5 runs (28 atoms, 36 k-points): from 17 s (bands at 25 k-points) to 1.8 min (bands at 320 k-points) on 16 vCPUs (AMD EPYC), summing to 5.2 min.", "r²SCAN single point with band energies (28 atoms, 36 k-points, bands at 1 k-point): 22 s on 4 vCPUs (AMD EPYC).", "BoltzTraP2, band interpolation and Boltzmann transport (28 atoms, 9 bands, 167 irreducible k-points): 4 s on 4 vCPUs (AMD EPYC).", "Together these used 85 vCPU-minutes."]}}